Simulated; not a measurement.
{"material": "Pnma GdScO₃(001) on Pnma SrZrO₃(001)", "family": "junctions of semiconductors and insulators", "design": {"substrate": "SrZrO3", "film": "GdScO3", "fit": 1}, "method": "One abrupt interface between two stoichiometric slabs in vacuum, at 0 K, with the film strained to the substrate. Each crystal was relaxed beforehand in r²SCAN+rVV10 in VASP. The learned potential PET-MAD ranked its faces and endings, and with D3 chose the arrangement, and but for a ferromagnet set the film's thinning and inner displacements and each slab's far face, which DFT holds as they are. r²SCAN+rVV10 in our DFT code (PAW, 480 eV, dipole correction) relaxed up to 6 Å on each side of the interface, and the same atoms of each slab alone, for up to three pairs of endings. The values are those of the pair with the highest work of separation less what its two cuts cost in the potential. Band edges are those of the unstrained bulk crystals in HSE06, plus any spin–orbit shift from r²SCAN in VASP, lined up by the atoms' potentials in each slab's middle, and followed to the interface along any field there.", "check_against_measurements": {"summary": "The valence offsets were compared with published measurements on 103 pairs, whatever face was measured, and the conduction offsets on 40, many of them derived from measured gaps. They were 0.91 and 0.93 eV off (root mean square). Half of the valence offsets were within 0.38 eV, but 19 missed by over 1 eV, and the worst by 3.9 eV. Sorted afterwards, those with a face that is said to be made neutral by a partly filled plane, or with a warning of a field, did no better than predicting no change, and those with a gap of over 6 eV were about 1.2 eV off. The work and the dipole are unchecked. About a fifth of the library was added after this comparison: most of its magnets, ordered alloys and semimetals, every crystal of over 24 atoms, and those with Pr, Nd or a noble gas.", "properties": {"valence offset": {"bar": "missed, with a mean error in a change of 0.92 eV, against a bar of 0.35 and 1.76 for predicting no change", "least_change_taken_as_resolved": "0.95 eV"}, "conduction offset": {"bar": "missed, with a mean error in a change of 0.70 eV, against a bar of 0.35 and 1.42 for predicting no change", "least_change_taken_as_resolved": "0.95 eV"}}}, "known_limit": "Where our DFT code holds a lanthanide's 4f shell in the core, it uses pslibrary's PAW files with an added f projector. That projector was set by agreement with VASP, so a repeat in VASP isn't wholly independent. Where a line on other endings gives only their values, their warnings weren't printed. Such an ending may have a field, charge in its bands, next to no gap or rearranged atoms, as about half of those in a test of junctions did.", "warnings": ["The 4f electrons of Gd are held in the core, as for a trivalent atom.", "Nothing tests whether the two crystals would react, or whether this interface could be grown. Other faces, endings or oxygen contents can give very different values."], "substrate": {"formula": "SrZrO3", "space_group": "Pnma", "lattice_lengths_A": [5.826, 8.203, 5.782], "face": "(001)", "cells_in_the_ending": 1, "outer_planes_before_relaxing": "O₂, O at 0.8 Å, Sr₂Zr₂ at 1.2 Å, O at 1.6 Å", "hse06_gap_eV": 5.3, "spin_orbit_coupling_included": true, "bare_ionisation_energy_eV": 7.03, "bare_electron_affinity_eV": 1.73}, "film": {"formula": "GdScO3", "space_group": "Pnma", "lattice_lengths_A": [5.74, 7.91, 5.451], "face": "(001)", "cells_in_the_ending": 1, "outer_planes_before_relaxing": "O₂, O at 0.4 Å, Gd₂Sc₂ at 1.0 Å, O at 1.7 Å", "hse06_gap_eV": 6.28, "spin_orbit_coupling_included": true, "bare_ionisation_energy_eV": 6.6, "bare_electron_affinity_eV": 0.31}, "fit": "1 cell of GdScO₃(001) on 1 of SrZrO₃(001), with [100] along [100], in 47.8 Å² and 140 atoms; the film is strained by +3.7% and +1.5% in the plane and −1.9% along its normal", "values": {"valence_offset_eV": 0.5, "conduction_offset_eV": 1.48, "work_of_separation_J_per_m2": 3.2, "shortest_distance_across_A": 2.08, "interface_dipole_eV": 0.06, "alignment": "staggered (type II), with the lower conduction edge in SrZrO₃ and the higher valence edge in GdScO₃"}, "standard_errors": {}, "definitions": {"valence_offset_eV": "The film's valence edge less the substrate's.", "conduction_offset_eV": "The film's conduction edge less the substrate's.", "work_of_separation_J_per_m2": "The energy to part the interface into two relaxed slabs, with the film still strained.", "shortest_distance_across_A": "The shortest distance between an atom of the substrate and one of the film.", "interface_dipole_eV": "How far joining raises the film's levels against the substrate's, from where a common vacuum level puts them."}, "search": ["the learned potential PET-MAD, with D3's dispersion, relaxed 32 placings of 2 pairs of endings, and has a work of separation of 3.26 J/m² for this one", "SrZrO₃ ends, before relaxing and in one cell of its face, in O₂, O at 0.8 Å, Sr₂Zr₂ at 1.2 Å, O at 1.6 Å", "GdScO₃ ends, before relaxing and in one cell of its face, in O₂, O at 0.4 Å, Gd₂Sc₂ at 1.0 Å, O at 1.7 Å", "the potential has no spin, and was given Y in place of Gd"], "other_endings": ["in the same DFT with SrZrO₃ ending in O, O at 0.4 Å, O at 1.2 Å, Sr₂Zr₂ at 1.7 Å, which ranks 0.76 J/m² behind: valence offset +0.16 eV, conduction offset +1.14 eV, dipole −0.27 eV and work of separation 2.58 J/m²"], "bonding": "shortest distance across 2.08 Å (Sc–O, the film's atom first); contacts within 1.17 times their covalent radii and 0.7 Å of both atoms' shortest: Sc–O 4.2 per nm² at 2.08 Å, O–Zr 4.2 per nm² at 2.09 Å, Gd–O 6.3 per nm² at 2.36–2.52 Å, O–Sr 2.1 per nm² at 2.40 Å", "structure": {"cell_A": [[5.826, 0.0, 0.0], [0.0, 8.203, 0.0], [0.0, 0.0, 51.2]], "symbols": "O O O Sr Zr Zr Sr O O O O O O Sr Zr Zr Sr O O O O O O Sr Zr Zr Sr O O O O O O Sr Zr Zr Sr O O O O O O Sr Zr Zr Sr O O O O O O Sr Zr Zr Sr O O O O O O Sr Zr Zr Sr O O O O O O Gd Sc Sc Gd O O O O O O Gd Sc Sc Gd O O O O O O Gd Sc Sc Gd O O O O O O Gd Sc Sc Gd O O O O O O Gd Sc Sc Gd O O O O O O Gd Sc Sc Gd O O O O O O Gd Sc Sc Gd O O O", "substrate_atoms": 70, "positions_from_the_learned_potential_A": [[1.92, 4.05, 6.77], [1.92, 0.05, 6.77], [5.61, 6.15, 7.27], [3.08, 2.05, 7.64], [0.24, 8.16, 7.71], [0.24, 4.15, 7.71], [3.06, 6.16, 7.48], [5.65, 2.05, 7.71], [4.13, 4.29, 8.86], [4.13, 8.01, 8.86], [1.12, 4.35, 9.46], [1.12, 7.95, 9.46], [2.74, 2.05, 10.13], [5.63, 6.15, 10.57], [2.95, 0.01, 10.53], [2.95, 4.09, 10.53], [0.18, 2.05, 10.59], [3.03, 6.15, 10.94], [4.59, 3.79, 11.79], [4.59, 0.31, 11.79], [1.67, 3.79, 12.22], [1.67, 0.31, 12.22], [0.11, 6.15, 13.03], [3.09, 2.05, 13.41], [0.0, 0.0, 13.45], [0.0, 4.1, 13.45], [2.74, 6.15, 13.48], [5.72, 2.05, 13.87], [4.15, 4.41, 14.68], [4.15, 7.89, 14.68], [1.24, 4.41, 15.11], [1.24, 7.89, 15.11], [2.81, 2.05, 15.92], [5.65, 6.15, 16.3], [2.91, 0.0, 16.34], [2.91, 4.1, 16.34], [0.18, 2.05, 16.38], [3.02, 6.15, 16.76], [4.59, 3.79, 17.57], [4.59, 0.31, 17.57], [1.67, 3.79, 18.0], [1.67, 0.31, 18.0], [0.11, 6.15, 18.81], [3.09, 2.05, 19.2], [0.0, 0.0, 19.23], [0.0, 4.1, 19.23], [2.74, 6.15, 19.27], [5.72, 2.05, 19.65], [4.15, 4.41, 20.46], [4.15, 7.89, 20.46], [1.24, 4.42, 20.89], [1.24, 7.88, 20.89], [2.78, 2.05, 21.68], [5.63, 6.15, 22.06], [2.91, 0.0, 22.12], [2.91, 4.1, 22.12], [0.18, 2.05, 22.13], [3.04, 6.15, 22.53], [4.57, 3.73, 23.35], [4.57, 0.37, 23.35], [1.65, 3.77, 23.78], [1.66, 0.33, 23.78], [0.12, 6.15, 24.5], [3.11, 2.05, 24.9], [5.8, 8.19, 25.01], [5.8, 4.11, 25.01], [2.66, 6.15, 25.01], [5.71, 2.05, 25.62], [4.16, 4.59, 26.16], [4.16, 7.71, 26.17], [4.99, 0.22, 44.43], [4.99, 3.87, 44.43], [3.27, 6.15, 44.13], [0.19, 2.05, 43.78], [3.14, 4.14, 43.68], [3.14, 8.16, 43.68], [5.49, 6.15, 43.61], [2.52, 2.05, 43.37], [1.22, 7.61, 42.65], [1.21, 4.69, 42.65], [4.03, 7.69, 41.96], [4.03, 4.6, 41.96], [5.46, 2.05, 41.72], [2.51, 6.15, 41.25], [0.02, 4.12, 41.05], [0.02, 8.18, 41.04], [3.29, 2.05, 40.89], [0.32, 6.15, 40.35], [1.73, 0.63, 39.99], [1.73, 3.48, 40.0], [4.64, 0.61, 39.45], [4.64, 3.49, 39.45], [3.21, 6.15, 39.08], [0.38, 2.05, 38.55], [2.91, 4.1, 38.39], [2.91, 8.2, 38.39], [5.44, 6.15, 38.24], [2.61, 2.05, 37.71], [1.18, 7.59, 37.33], [1.18, 4.71, 37.33], [4.09, 7.59, 36.78], [4.09, 4.71, 36.78], [5.52, 2.05, 36.41], [2.53, 6.15, 35.87], [5.82, 4.1, 35.72], [5.82, 0.0, 35.72], [3.29, 2.05, 35.57], [0.3, 6.15, 35.03], [1.73, 0.61, 34.66], [1.73, 3.49, 34.66], [4.64, 0.61, 34.1], [4.64, 3.49, 34.1], [3.21, 6.15, 33.73], [0.38, 2.05, 33.2], [2.91, 4.1, 33.04], [2.91, 8.2, 33.04], [5.44, 6.15, 32.89], [2.61, 2.05, 32.36], [1.18, 7.59, 31.98], [1.18, 4.71, 31.98], [4.09, 7.6, 31.44], [4.09, 4.7, 31.44], [5.5, 2.05, 31.09], [2.53, 6.15, 30.54], [0.0, 4.1, 30.4], [0.0, 0.0, 30.4], [3.3, 2.05, 30.24], [0.34, 6.15, 29.68], [1.77, 0.56, 29.4], [1.76, 3.54, 29.4], [4.69, 0.59, 28.78], [4.68, 3.51, 28.78], [3.26, 6.15, 28.41], [0.41, 2.05, 27.9], [2.93, 4.09, 27.76], [2.93, 0.01, 27.76], [5.46, 6.15, 27.61], [2.59, 2.05, 27.23], [1.12, 7.73, 26.7], [1.12, 4.57, 26.7]], "relaxed_positions_A": [[1.92, 4.05, 6.77], [1.92, 0.05, 6.77], [5.61, 6.15, 7.27], [3.08, 2.05, 7.64], [0.24, 8.16, 7.71], [0.24, 4.15, 7.71], [3.06, 6.16, 7.48], [5.65, 2.05, 7.71], [4.13, 4.29, 8.86], [4.13, 8.01, 8.86], [1.12, 4.35, 9.46], [1.12, 7.95, 9.46], [2.74, 2.05, 10.13], [5.63, 6.15, 10.57], [2.95, 0.01, 10.53], [2.95, 4.09, 10.53], [0.18, 2.05, 10.59], [3.03, 6.15, 10.94], [4.59, 3.79, 11.79], [4.59, 0.31, 11.79], [1.67, 3.79, 12.22], [1.67, 0.31, 12.22], [0.11, 6.15, 13.03], [3.09, 2.05, 13.41], [0.0, 0.0, 13.45], [0.0, 4.1, 13.45], [2.74, 6.15, 13.48], [5.72, 2.05, 13.87], [4.15, 4.41, 14.68], [4.15, 7.89, 14.68], [1.24, 4.41, 15.11], [1.24, 7.89, 15.11], [2.81, 2.05, 15.92], [5.65, 6.15, 16.3], [2.91, 0.0, 16.34], [2.91, 4.1, 16.34], [0.18, 2.05, 16.38], [3.02, 6.15, 16.76], [4.59, 3.79, 17.57], [4.59, 0.31, 17.57], [1.67, 3.79, 18.0], [1.67, 0.31, 18.0], [0.11, 6.15, 18.81], [3.09, 2.05, 19.2], [0.0, 0.0, 19.23], [0.0, 4.1, 19.23], [2.74, 6.15, 19.27], [5.72, 2.05, 19.65], [4.15, 4.41, 20.46], [4.15, 7.89, 20.46], [1.24, 4.42, 20.89], [1.24, 7.89, 20.89], [2.79, 2.05, 21.68], [5.64, 6.15, 22.06], [2.91, 0.0, 22.12], [2.91, 4.1, 22.12], [0.19, 2.05, 22.13], [3.03, 6.15, 22.53], [4.58, 3.73, 23.35], [4.58, 0.37, 23.35], [1.66, 3.77, 23.78], [1.66, 0.33, 23.78], [0.12, 6.15, 24.52], [3.11, 2.05, 24.92], [5.81, 8.2, 25.01], [5.81, 4.11, 25.01], [2.66, 6.15, 25.02], [5.71, 2.05, 25.61], [4.15, 4.57, 26.16], [4.15, 7.73, 26.16], [4.99, 0.22, 44.49], [4.98, 3.87, 44.49], [3.27, 6.15, 44.18], [0.19, 2.05, 43.83], [3.14, 4.14, 43.74], [3.14, 8.16, 43.73], [5.49, 6.16, 43.67], [2.51, 2.05, 43.42], [1.21, 7.61, 42.7], [1.21, 4.7, 42.7], [4.03, 7.69, 42.02], [4.03, 4.6, 42.02], [5.46, 2.05, 41.78], [2.51, 6.15, 41.3], [0.02, 4.12, 41.1], [0.02, 8.18, 41.1], [3.29, 2.05, 40.95], [0.32, 6.15, 40.41], [1.73, 0.63, 40.05], [1.73, 3.48, 40.05], [4.64, 0.61, 39.51], [4.64, 3.49, 39.51], [3.21, 6.15, 39.14], [0.37, 2.05, 38.6], [2.91, 4.1, 38.45], [2.91, 8.2, 38.45], [5.44, 6.15, 38.3], [2.61, 2.05, 37.76], [1.17, 7.59, 37.39], [1.17, 4.71, 37.39], [4.09, 7.59, 36.83], [4.09, 4.71, 36.83], [5.52, 2.05, 36.46], [2.53, 6.15, 35.93], [5.82, 4.1, 35.77], [5.82, 0.0, 35.77], [3.29, 2.05, 35.62], [0.3, 6.15, 35.09], [1.73, 0.61, 34.71], [1.73, 3.49, 34.71], [4.64, 0.61, 34.16], [4.64, 3.49, 34.16], [3.21, 6.15, 33.79], [0.37, 2.05, 33.25], [2.91, 4.1, 33.1], [2.91, 8.2, 33.1], [5.44, 6.15, 32.95], [2.61, 2.05, 32.41], [1.17, 7.59, 32.04], [1.17, 4.71, 32.04], [4.08, 7.63, 31.48], [4.08, 4.67, 31.48], [5.53, 2.05, 31.09], [2.53, 6.15, 30.57], [0.0, 4.1, 30.44], [0.0, -0.0, 30.44], [3.3, 2.05, 30.27], [0.3, 6.15, 29.74], [1.77, 0.53, 29.42], [1.77, 3.57, 29.42], [4.69, 0.55, 28.8], [4.69, 3.55, 28.8], [3.23, 6.15, 28.39], [0.41, 2.05, 27.91], [2.92, 4.09, 27.77], [2.92, 0.01, 27.77], [5.46, 6.15, 27.63], [2.62, 2.05, 27.27], [1.12, 7.76, 26.71], [1.12, 4.54, 26.71]], "largest_force_eV_per_A": 0.013}, "notes_on_the_results": {"warnings": ["In the slab of GdScO₃, the elements' potentials have shifted from the bulk's by amounts that differ by 0.36 eV, and their mean places its edges."]}, "run_times": ["structure search with the learned potential PET-MAD and D3 (140 atoms): 329 s on 16 vCPUs (AMD EPYC).", "r²SCAN+rVV10 potentials and edges of a bulk crystal in our DFT code (20 atoms): 7 s on 16 vCPUs (AMD EPYC).", "HSE06 band edges of a bulk crystal in our DFT code (20 atoms): 8 s on 60 vCPUs (AMD EPYC).", "r²SCAN+rVV10 potentials and edges of a bulk crystal in our DFT code (20 atoms): 10 s on 16 vCPUs (AMD EPYC).", "HSE06 band edges of a bulk crystal in our DFT code (20 atoms): 62 s on 60 vCPUs (AMD EPYC).", "r²SCAN+rVV10 relaxation of a slab in our DFT code, 3 runs (70 to 140 atoms): 168 to 924 s each on 16 vCPUs (AMD EPYC, Intel Xeon).", "r²SCAN+rVV10 single point of a slab in our DFT code, 3 runs (70 to 140 atoms): 115 to 496 s each on 16 vCPUs (AMD EPYC, Intel Xeon).", "r²SCAN+rVV10 relaxation of a slab in our DFT code, 2 runs (70 atoms): 62 to 81 s each on 16 vCPUs (Intel Xeon).", "r²SCAN+rVV10 single point of a slab in our DFT code, 2 runs (70 atoms): 55 to 57 s each on 16 vCPUs (AMD EPYC, Intel Xeon)."]}